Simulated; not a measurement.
{"material": "R-3m RbHoSe₂(10-14) on Fm-3m Mg₂Si(110)", "family": "junctions of semiconductors and insulators", "design": {"substrate": "Mg2Si", "film": "RbHoSe2", "fit": 1}, "method": "One abrupt interface between two stoichiometric slabs in vacuum, at 0 K, with the film strained to the substrate. Indices are on the axes of each space group's standard setting. Each crystal was relaxed beforehand in r²SCAN+rVV10 in VASP. The learned potential PET-MAD ranked its faces and endings, and with D3 chose the arrangement, and but for magnetic metals and some other magnets set the film's thinning and inner displacements and each slab's far face, which DFT holds as they are. r²SCAN+rVV10 in our DFT code (PAW, 480 eV, dipole correction) relaxed up to 6 Å on each side of the interface, and the same atoms of each slab alone, for up to three pairs of endings. The values are those of the pair with the highest work of separation less the cost of its two cuts, which is the potential's less what the bare slabs gain in DFT. Band edges are those of the unstrained bulk crystals in HSE06, plus any spin–orbit shift from r²SCAN in VASP, lined up by the atoms' potentials in each slab's middle, and followed to the interface along any field there.", "check_against_measurements": {"summary": "The valence offsets were compared with published measurements on 103 pairs, whatever face was measured, and the conduction offsets on 40, many of them derived from measured gaps. They were 0.91 and 0.93 eV off (root mean square). Half of the valence offsets were within 0.38 eV, but 19 missed by over 1 eV, and the worst by 3.9 eV. Sorted afterwards, those with a face that is said to be made neutral by a partly filled plane, or with a warning of a field, did no better than predicting no change, and those with a gap of over 6 eV were about 1.2 eV off. The work and the dipole are unchecked. About a fifth of the library was added after this comparison: most of its magnets, ordered alloys and semimetals, every crystal of over 24 atoms, and those with Pr, Nd or a noble gas.", "properties": {"valence offset": {"bar": "missed, with a mean error in a change of 0.92 eV, against a bar of 0.35 and 1.76 for predicting no change", "least_change_taken_as_resolved": "0.95 eV"}, "conduction offset": {"bar": "missed, with a mean error in a change of 0.70 eV, against a bar of 0.35 and 1.42 for predicting no change", "least_change_taken_as_resolved": "0.95 eV"}}}, "known_limit": "Where our DFT code holds a lanthanide's 4f shell in the core, it uses pslibrary's PAW files with an added f projector. That projector was set by agreement with VASP, so a repeat in VASP isn't wholly independent. Our DFT code often warns that a k-mesh, which is shifted off Γ, lacks the crystal's symmetry. For 107 bulk crystals with that warning, the HSE06 gaps were within 0.1 eV of VASP's. Its effect on the slabs is untested.", "warnings": ["The 4f electrons of Ho are held in the core, as for a trivalent atom, by pslibrary's PAW files with an added f projector that was set by agreement with VASP.", "Nothing tests how far the two crystals would react in time, or whether this interface could be grown. Other faces, endings or oxygen contents can give very different values."], "substrate": {"formula": "Mg2Si", "space_group": "Fm-3m", "lattice_lengths_A": [6.322, 6.322, 6.322], "face": "(110)", "cells_in_the_ending": 1, "outer_planes_before_relaxing": "Mg₂Si, Mg₂Si at 2.2 Å", "on_the_relaxed_bare_face": "each element's outermost atom lies at a depth of 0.0 Å for Si and 0.1 Å for Mg", "hse06_gap_eV": 0.54, "r2scan_rvv10_gap_without_spin_orbit_coupling_eV": 0.4, "spin_orbit_coupling_included": false, "bare_ionisation_energy_eV": 4.21, "bare_electron_affinity_eV": 3.67}, "film": {"formula": "RbHoSe2", "space_group": "R-3m", "lattice_lengths_A": [4.176, 4.176, 23.696], "face": "(10-14)", "cells_in_the_ending": 1, "outer_planes_before_relaxing": "RbHoSe, Se at 0.4 Å", "on_the_relaxed_bare_face": "each element's outermost atom lies at a depth of 0.0 Å for Rb, 0.1 Å for Se and 0.6 Å for Ho", "note": "The lattice lengths are the unstrained crystal's, and the bare levels the strained film's.", "hse06_gap_eV": 2.56, "r2scan_rvv10_gap_without_spin_orbit_coupling_eV": 2.26, "spin_orbit_coupling_included": true, "bare_ionisation_energy_eV": 4.73, "bare_electron_affinity_eV": 2.17}, "fit": "3 cells of RbHoSe₂(10-14) on 4 of Mg₂Si(110), with [20-2-1] along [1-10], in 113.0 Å² and 192 atoms; the film is strained by +0.9% and −3.4% in the plane and +0.6% along its normal", "values": {"valence_offset_eV": -2.04, "conduction_offset_eV": -0.02, "work_of_separation_J_per_m2": 0.79, "shortest_distance_across_A": 2.7, "interface_dipole_eV": -1.52, "alignment": "between types I and II, as the two conduction edges are nearly level"}, "standard_errors": {}, "definitions": {"valence_offset_eV": "The film's valence edge less the substrate's.", "conduction_offset_eV": "The film's conduction edge less the substrate's.", "work_of_separation_J_per_m2": "The energy to part the interface into two relaxed slabs, with the film still strained.", "shortest_distance_across_A": "The shortest distance between an atom of the substrate and one of the film.", "interface_dipole_eV": "How far joining raises the film's levels against the substrate's, from where a common vacuum level puts them."}, "search": ["the learned potential PET-MAD, with D3's dispersion, relaxed 32 placings, and has a work of separation of 0.92 J/m² for this one", "Mg₂Si ends, before relaxing and in one cell of its face, in Mg₂Si, Mg₂Si at 2.2 Å", "RbHoSe₂ ends, before relaxing and in one cell of its face, in RbHoSe, Se at 0.4 Å", "the potential has no spin, and was given Y in place of Ho"], "other_endings": [], "bonding": "shortest distance across 2.70 Å (Se–Mg, the film's atom first); contacts within 1.17 times their covalent radii and 0.7 Å of both atoms' shortest: Se–Mg 5.3 per nm² at 2.70–2.99 Å, Ho–Si 1.8 per nm² at 2.83 Å, Rb–Si 1.8 per nm² at 3.27 Å", "structure": {"cell_A": [[8.94, 0.0, 0.0], [0.0, 12.644, 0.0], [0.0, 0.0, 53.76]], "symbols": "Mg Mg Si Mg Mg Si Mg Mg Si Mg Mg Si Mg Mg Si Mg Mg Si Mg Mg Si Mg Mg Si Mg Mg Si Mg Mg Si Mg Mg Si Mg Mg Si Mg Mg Si Mg Mg Si Mg Mg Si Mg Mg Si Mg Mg Si Mg Mg Si Mg Mg Si Mg Mg Si Mg Mg Si Mg Mg Si Mg Mg Si Mg Mg Si Mg Mg Si Mg Mg Si Mg Mg Si Mg Mg Si Mg Mg Si Mg Mg Si Mg Mg Si Mg Mg Si Mg Mg Si Mg Mg Si Mg Mg Si Mg Mg Si Mg Mg Si Mg Mg Si Mg Mg Si Mg Mg Si Se Rb Ho Se Se Rb Ho Se Se Rb Ho Se Se Rb Ho Se Se Rb Ho Se Se Rb Ho Se Se Rb Ho Se Se Rb Ho Se Se Rb Ho Se Se Rb Ho Se Se Rb Ho Se Se Rb Ho Se Se Rb Ho Se Se Rb Ho Se Se Rb Ho Se Se Rb Ho Se Se Rb Ho Se Se Rb Ho Se", "substrate_atoms": 120, "positions_from_the_learned_potential_A": [[8.94, 4.61, 7.56], [8.94, 1.7, 7.55], [2.23, 3.16, 7.44], [2.24, 1.61, 9.68], [2.24, 4.72, 9.68], [0.0, 0.0, 9.65], [0.0, 4.74, 11.93], [0.0, 1.58, 11.93], [2.24, 3.16, 11.93], [2.24, 1.58, 14.16], [2.24, 4.74, 14.16], [0.0, 0.0, 14.16], [0.0, 4.74, 16.4], [0.0, 1.58, 16.4], [2.24, 3.16, 16.4], [2.24, 1.58, 18.63], [2.24, 4.74, 18.63], [0.0, 0.0, 18.63], [0.0, 4.74, 20.87], [0.0, 1.58, 20.87], [2.24, 3.16, 20.87], [2.23, 1.6, 23.15], [2.23, 4.72, 23.15], [8.94, 0.03, 23.06], [8.94, 4.76, 25.37], [8.94, 1.57, 25.37], [2.22, 3.16, 25.52], [2.2, 1.34, 27.68], [2.21, 4.98, 27.68], [8.92, 12.48, 27.39], [8.94, 10.93, 7.56], [8.94, 8.03, 7.55], [2.23, 9.48, 7.44], [2.24, 7.93, 9.68], [2.24, 11.04, 9.68], [0.0, 6.32, 9.65], [0.0, 11.06, 11.93], [0.0, 7.9, 11.93], [2.24, 9.48, 11.93], [2.24, 7.9, 14.16], [2.24, 11.06, 14.16], [0.0, 6.32, 14.16], [0.0, 11.06, 16.4], [0.0, 7.9, 16.4], [2.24, 9.48, 16.4], [2.24, 7.9, 18.63], [2.24, 11.06, 18.63], [0.0, 6.32, 18.63], [0.0, 11.06, 20.87], [0.0, 7.9, 20.87], [2.24, 9.48, 20.87], [2.24, 7.87, 23.07], [2.24, 11.1, 23.07], [8.94, 6.29, 23.06], [8.93, 11.03, 25.22], [8.93, 7.94, 25.22], [2.25, 9.48, 25.24], [2.27, 7.94, 27.45], [2.27, 11.02, 27.45], [8.92, 6.49, 27.39], [4.47, 4.61, 7.56], [4.47, 1.7, 7.55], [6.7, 3.16, 7.44], [6.71, 1.61, 9.68], [6.71, 4.72, 9.68], [4.47, 0.0, 9.65], [4.47, 4.74, 11.93], [4.47, 1.58, 11.93], [6.71, 3.16, 11.93], [6.71, 1.58, 14.16], [6.71, 4.74, 14.16], [4.47, 0.0, 14.16], [4.47, 4.74, 16.4], [4.47, 1.58, 16.4], [6.71, 3.16, 16.4], [6.71, 1.58, 18.63], [6.71, 4.74, 18.63], [4.47, 0.0, 18.63], [4.47, 4.74, 20.87], [4.47, 1.58, 20.87], [6.71, 3.16, 20.87], [6.7, 1.6, 23.15], [6.7, 4.72, 23.15], [4.47, 0.04, 23.05], [4.47, 4.75, 25.39], [4.47, 1.57, 25.39], [6.71, 3.16, 25.51], [6.72, 1.34, 27.67], [6.73, 4.98, 27.67], [4.48, 12.58, 27.44], [4.47, 10.93, 7.56], [4.47, 8.03, 7.55], [6.7, 9.48, 7.44], [6.71, 7.93, 9.68], [6.71, 11.04, 9.68], [4.47, 6.32, 9.65], [4.47, 11.06, 11.93], [4.47, 7.9, 11.93], [6.71, 9.48, 11.93], [6.71, 7.9, 14.16], [6.71, 11.06, 14.16], [4.47, 6.32, 14.16], [4.47, 11.06, 16.4], [4.47, 7.9, 16.4], [6.71, 9.48, 16.4], [6.71, 7.9, 18.63], [6.71, 11.06, 18.63], [4.47, 6.32, 18.63], [4.47, 11.06, 20.87], [4.47, 7.9, 20.87], [6.71, 9.48, 20.87], [6.69, 7.87, 23.07], [6.69, 11.1, 23.07], [4.47, 6.28, 23.05], [4.48, 11.09, 25.25], [4.48, 7.88, 25.25], [6.69, 9.48, 25.24], [6.67, 7.94, 27.46], [6.67, 11.02, 27.45], [4.48, 6.39, 27.44], [6.88, 7.38, 46.29], [4.24, 5.27, 46.32], [8.65, 5.27, 45.77], [1.68, 3.17, 45.78], [8.67, 5.27, 43.01], [6.1, 3.16, 42.94], [1.7, 3.16, 42.9], [3.59, 5.27, 42.67], [1.56, 7.39, 40.0], [7.96, 5.27, 39.76], [3.49, 5.26, 39.76], [5.41, 3.15, 39.52], [3.38, 5.28, 36.89], [0.84, 3.16, 36.66], [5.31, 3.16, 36.65], [7.24, 5.25, 36.42], [5.19, 7.41, 33.77], [2.62, 5.29, 33.62], [7.08, 5.28, 33.53], [0.07, 3.16, 33.45], [7.02, 5.18, 30.61], [4.51, 3.16, 30.24], [0.02, 7.25, 30.13], [1.96, 5.15, 30.36], [6.88, 11.6, 46.29], [4.24, 9.49, 46.32], [8.65, 9.49, 45.77], [1.68, 7.38, 45.78], [8.67, 9.49, 43.01], [6.1, 7.38, 42.94], [1.7, 7.38, 42.9], [3.59, 9.49, 42.67], [1.56, 11.6, 40.0], [7.96, 9.48, 39.76], [3.49, 9.48, 39.76], [5.41, 7.36, 39.52], [3.38, 9.49, 36.89], [0.84, 7.38, 36.66], [5.31, 7.37, 36.65], [7.24, 9.47, 36.42], [5.19, 11.55, 33.77], [2.61, 9.48, 33.41], [7.14, 9.48, 33.62], [0.05, 7.41, 33.11], [7.02, 9.48, 29.81], [4.46, 7.38, 30.55], [0.02, 11.71, 30.13], [1.95, 9.48, 29.71], [6.88, 3.17, 46.29], [4.24, 1.06, 46.32], [8.65, 1.06, 45.77], [1.68, 11.6, 45.78], [8.67, 1.06, 43.01], [6.1, 11.59, 42.94], [1.7, 11.59, 42.9], [3.59, 1.06, 42.67], [1.56, 3.17, 40.0], [7.96, 1.05, 39.76], [3.49, 1.05, 39.76], [5.41, 11.58, 39.52], [3.38, 1.06, 36.89], [0.84, 11.59, 36.66], [5.31, 11.59, 36.65], [7.24, 1.04, 36.42], [5.18, 3.16, 33.74], [2.63, 1.03, 33.61], [7.08, 1.03, 33.53], [0.05, 11.54, 33.11], [7.02, 1.14, 30.61], [4.47, 11.59, 30.55], [0.06, 3.16, 30.71], [1.96, 1.17, 30.36]], "relaxed_positions_A": [[8.94, 4.61, 7.56], [8.94, 1.7, 7.55], [2.23, 3.16, 7.44], [2.24, 1.61, 9.68], [2.24, 4.72, 9.68], [0.0, 0.0, 9.65], [0.0, 4.74, 11.93], [0.0, 1.58, 11.93], [2.24, 3.16, 11.93], [2.24, 1.58, 14.16], [2.24, 4.74, 14.16], [0.0, 0.0, 14.16], [0.0, 4.74, 16.4], [0.0, 1.58, 16.4], [2.24, 3.16, 16.4], [2.24, 1.58, 18.63], [2.24, 4.74, 18.63], [0.0, 0.0, 18.63], [0.0, 4.74, 20.87], [0.0, 1.58, 20.87], [2.24, 3.16, 20.87], [2.23, 1.6, 23.15], [2.23, 4.73, 23.15], [8.94, 0.03, 23.08], [8.94, 4.76, 25.39], [8.94, 1.56, 25.39], [2.21, 3.16, 25.57], [2.2, 1.34, 27.71], [2.2, 4.98, 27.71], [8.91, 12.47, 27.45], [8.94, 10.93, 7.56], [8.94, 8.03, 7.55], [2.23, 9.48, 7.44], [2.24, 7.93, 9.68], [2.24, 11.04, 9.68], [0.0, 6.32, 9.65], [0.0, 11.06, 11.93], [0.0, 7.9, 11.93], [2.24, 9.48, 11.93], [2.24, 7.9, 14.16], [2.24, 11.06, 14.16], [0.0, 6.32, 14.16], [0.0, 11.06, 16.4], [0.0, 7.9, 16.4], [2.24, 9.48, 16.4], [2.24, 7.9, 18.63], [2.24, 11.06, 18.63], [0.0, 6.32, 18.63], [0.0, 11.06, 20.87], [0.0, 7.9, 20.87], [2.24, 9.48, 20.87], [2.24, 7.87, 23.08], [2.24, 11.09, 23.08], [8.94, 6.29, 23.08], [8.92, 11.03, 25.24], [8.92, 7.94, 25.24], [2.24, 9.48, 25.28], [2.26, 7.95, 27.48], [2.26, 11.02, 27.48], [8.91, 6.49, 27.45], [4.47, 4.61, 7.56], [4.47, 1.7, 7.55], [6.7, 3.16, 7.44], [6.71, 1.61, 9.68], [6.71, 4.72, 9.68], [4.47, 0.0, 9.65], [4.47, 4.74, 11.93], [4.47, 1.58, 11.93], [6.71, 3.16, 11.93], [6.71, 1.58, 14.16], [6.71, 4.74, 14.16], [4.47, 0.0, 14.16], [4.47, 4.74, 16.4], [4.47, 1.58, 16.4], [6.71, 3.16, 16.4], [6.71, 1.58, 18.63], [6.71, 4.74, 18.63], [4.47, 0.0, 18.63], [4.47, 4.74, 20.87], [4.47, 1.58, 20.87], [6.71, 3.16, 20.87], [6.7, 1.59, 23.14], [6.7, 4.73, 23.14], [4.46, 0.05, 23.07], [4.46, 4.75, 25.4], [4.46, 1.57, 25.4], [6.72, 3.16, 25.53], [6.72, 1.34, 27.63], [6.72, 4.98, 27.63], [4.48, 12.57, 27.47], [4.47, 10.93, 7.56], [4.47, 8.03, 7.55], [6.7, 9.48, 7.44], [6.71, 7.93, 9.68], [6.71, 11.04, 9.68], [4.47, 6.32, 9.65], [4.47, 11.06, 11.93], [4.47, 7.9, 11.93], [6.71, 9.48, 11.93], [6.71, 7.9, 14.16], [6.71, 11.06, 14.16], [4.47, 6.32, 14.16], [4.47, 11.06, 16.4], [4.47, 7.9, 16.4], [6.71, 9.48, 16.4], [6.71, 7.9, 18.63], [6.71, 11.06, 18.63], [4.47, 6.32, 18.63], [4.47, 11.06, 20.87], [4.47, 7.9, 20.87], [6.71, 9.48, 20.87], [6.69, 7.87, 23.08], [6.69, 11.1, 23.08], [4.47, 6.28, 23.07], [4.47, 11.09, 25.26], [4.47, 7.88, 25.26], [6.68, 9.48, 25.28], [6.66, 7.95, 27.5], [6.66, 11.02, 27.5], [4.48, 6.39, 27.47], [6.92, 7.39, 46.26], [4.29, 5.28, 46.3], [8.69, 5.28, 45.75], [1.72, 3.17, 45.76], [8.72, 5.28, 42.99], [6.14, 3.17, 42.91], [1.75, 3.17, 42.87], [3.63, 5.28, 42.64], [1.61, 7.39, 39.98], [8.0, 5.27, 39.74], [3.53, 5.27, 39.73], [5.46, 3.15, 39.5], [3.43, 5.28, 36.87], [0.88, 3.17, 36.63], [5.35, 3.16, 36.63], [7.28, 5.26, 36.39], [5.24, 7.41, 33.8], [2.66, 5.28, 33.6], [7.11, 5.29, 33.53], [0.08, 3.16, 33.45], [7.03, 5.18, 30.68], [4.52, 3.16, 30.19], [0.03, 7.25, 30.18], [1.95, 5.14, 30.4], [6.92, 11.6, 46.26], [4.29, 9.49, 46.3], [8.69, 9.49, 45.75], [1.72, 7.39, 45.76], [8.72, 9.49, 42.99], [6.14, 7.38, 42.91], [1.75, 7.38, 42.87], [3.63, 9.49, 42.64], [1.61, 11.61, 39.98], [8.0, 9.49, 39.74], [3.53, 9.48, 39.73], [5.46, 7.37, 39.5], [3.43, 9.5, 36.87], [0.88, 7.38, 36.63], [5.35, 7.38, 36.63], [7.28, 9.47, 36.39], [5.24, 11.55, 33.8], [2.64, 9.48, 33.38], [7.17, 9.48, 33.57], [0.07, 7.4, 33.15], [7.05, 9.48, 30.03], [4.47, 7.37, 30.59], [0.02, 11.72, 30.18], [1.92, 9.48, 29.77], [6.92, 3.17, 46.26], [4.29, 1.06, 46.3], [8.69, 1.06, 45.75], [1.72, 11.6, 45.76], [8.72, 1.06, 42.99], [6.14, 11.6, 42.91], [1.75, 11.6, 42.87], [3.63, 1.06, 42.64], [1.61, 3.18, 39.98], [8.0, 1.06, 39.74], [3.53, 1.05, 39.73], [5.46, 11.58, 39.5], [3.43, 1.07, 36.87], [0.88, 11.6, 36.63], [5.35, 11.59, 36.63], [7.28, 1.04, 36.39], [5.22, 3.16, 33.78], [2.66, 1.04, 33.6], [7.11, 1.03, 33.53], [0.07, 11.55, 33.15], [7.03, 1.13, 30.68], [4.47, 11.59, 30.59], [0.06, 3.16, 30.73], [1.95, 1.17, 30.4]], "largest_force_eV_per_A": 0.05}, "notes_on_the_results": {"warnings": ["In the slab of RbHoSe₂, the elements' potentials have shifted from the bulk's by amounts that differ by 0.32 eV, and their mean places its edges."]}, "run_times": ["structure search with the learned potential PET-MAD and D3 (192 atoms): 240 s on 16 vCPUs (AMD EPYC).", "r²SCAN+rVV10 potentials and edges of a bulk crystal in our DFT code, 2 runs (3 to 4 atoms): 5 to 6 s each on 16 vCPUs (AMD EPYC).", "HSE06 band edges of a bulk crystal in our DFT code (3 atoms): 7 s on 16 vCPUs (AMD EPYC).", "HSE06 band edges of a bulk crystal in our DFT code (4 atoms): 20 s on 16 vCPUs (AMD EPYC).", "r²SCAN+rVV10 relaxation of a slab in our DFT code, 3 runs (72 to 192 atoms): 53 to 795 s each on 16 vCPUs (AMD EPYC, Intel Xeon).", "r²SCAN+rVV10 single point of a slab in our DFT code, 3 runs (72 to 192 atoms): 218 to 600 s each on 16 vCPUs (Intel Xeon)."]}